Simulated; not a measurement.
{"formula": "Zr2CuIn3", "space_group": "Cm", "property": "Bader charges", "method": {"name": "r²SCAN, with Bader's analysis of the density", "program": "our DFT code", "known_error": "In our tests on over 100 crystals, our DFT code's and VASP's mean charges of an element differed by 0.01 e in the median, and by about 0.3 e at most, in perchlorates, where our DFT code's match a calculation with all the electrons."}, "notes": ["Sites are numbered by element in the order of the structure's list, and are given only where an element's atoms differ by 0.05 e or more.", "A Bader charge is not an oxidation state: in a salt it's usually smaller, and in an alloy it also counts how the atoms share the space.", "Our own script averages the atoms' charges, and gives any maximum of the density on a bond between two like atoms of a non-metal or metalloid to those atoms.", "Electrons between the atoms, as in an electride, count as an atom's unless the density has a maximum there."], "caution": "The crystal's structure or ground state is in some doubt; see the notes after the results.", "values": {"mean_charges_e": {"Zr": 1.16, "Cu": -0.6, "In": -0.58}, "charges_of_unlike_sites_e": {"In1": -0.62, "In2": -0.56, "In3": -0.54}, "mean_basin_volumes_Å3": {"Zr": 17.5, "Cu": 17.3, "In": 23.5}}, "structure": {"cell": {"a": 10.362, "b": 4.637, "c": 6.592, "beta": 129.05}, "sites": [["Zr", "2a", 0, 0, 0], ["Zr", "2a", 0.014, 0, 0.5046], ["Cu", "2a", 0.3284, 0, 0.5169], ["In", "2a", 0.3429, 0, 0.1001], ["In", "2a", 0.6455, 0, 0.893], ["In", "2a", 0.692, 0, 0.4338]], "relaxed_in": "r²SCAN", "starting_structure": "a guess, made by putting other elements into another crystal's structure, and relaxing or resizing it with learned potentials"}, "ground_state": {"method": "r²SCAN", "program": "our DFT code", "energy_above_hull_meV_per_atom": 81, "magnetic_order": "none"}, "notes_on_the_results": {"notes": ["The remaining notes are on the crystal's structure and ground state.", "The crystal's relaxation moved far from the starting structure."]}, "run_times": {"this_property": ["Our DFT code, r²SCAN single point with Bader charges (6 atoms, 720 k-points): 61 s on 4 vCPUs (Intel Xeon)."]}}